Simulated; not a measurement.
{"formula": "AgNb2F12", "space_group": "P-1", "property": "effective masses", "method": {"name": "r²SCAN+rVV10 without spin–orbit coupling or phonons, as the bare bands' conductivity masses, averaged over each edge's carriers at 300 K", "program": "The DFT code and BoltzTraP2 26.3.1", "known_error": "We have no test on magnets or on bands as narrow as its electrons' and holes', whose masses depend strongly on the functional, and whose real carriers often hop as small polarons."}, "notes": ["A carrier's mass is the harmonic mean over directions.", "The distance to the next band is the least at one k-point, among the states within 0.1 eV of the edge.", "A density-of-states mass is that of one band with both spins which would hold as many carriers.", "The moments are held in their order, which a real crystal may have lost at 300 K. Another order, even of nearly the same energy, can halve or double a heavy mass.", "Values are capped at 50 mₑ. A heavier mass is only rough, and the interpolation's noise can make it far too light.", "Coordinates of k are in the reciprocal axes of the conventional cell.", "The remaining notes are on the crystal's structure and ground state.", "Without a U, the gap in r²SCAN+rVV10 of a compound with moments on an open d shell can be several times too narrow.", "r²SCAN+rVV10 can choose the wrong magnetic order, or give one to a crystal that really has none."], "caution": "Some of these results are doubtful; see the notes after them.", "values": {"electron_mass_mₑ": "over 50", "electron_masses_by_direction_mₑ": {"at 9° from [110]": "over 50", "at 17° from [1−10]": "over 50", "at 10° from the normal to the ab plane": "over 50"}, "electron_mass_within_layers_mₑ": "over 50", "electron_density_of_states_mass_mₑ": 20, "effective_density_of_conduction_states_at_300_K_per_cm3": 2.3e+21, "conduction_bottom_at": "near k = (0.53, 0.2, 0.05)", "distance_to_the_next_conduction_band_of_its_spin_eV": 3.16, "distance_to_the_conduction_bottom_of_the_other_spin_eV": 3.17, "hole_mass_mₑ": 32, "hole_masses_by_direction_mₑ": {"at 3° from a": 12, "at 3° from the normal to the ac plane": "over 50", "along c": "over 50"}, "hole_mass_within_layers_mₑ": 22, "hole_density_of_states_mass_mₑ": 15, "effective_density_of_valence_states_at_300_K_per_cm3": 1.4e+21, "valence_top_at": "zone-boundary point k = (0.5, 0, 0)", "distance_to_the_next_valence_band_of_its_spin_eV": 0.84, "distance_to_the_valence_top_of_the_other_spin_eV": 0.13}, "structure": {"cell": {"a": 4.973, "b": 5.422, "c": 8.81, "alpha": 76.46, "beta": 88.35, "gamma": 65.26}, "sites": [["Ag", "1a", 0, 0, 0], ["Nb", "2i", 0.2326, 0.5262, 0.7211], ["F", "2i", 0.1677, 0.2449, 0.2736], ["F", "2i", 0.1807, 0.2804, 0.6239], ["F", "2i", 0.1997, 0.2779, 0.9244], ["F", "2i", 0.2873, 0.7415, 0.8659], ["F", "2i", 0.2954, 0.7512, 0.5453], ["F", "2i", 0.3526, 0.6892, 0.2254]], "relaxed_in": "r²SCAN+rVV10", "starting_structure": "a guess, made by putting other elements into another crystal's structure, and relaxing or resizing it with learned potentials"}, "ground_state": {"method": "r²SCAN+rVV10", "program": "dft", "energy_above_hull_meV_per_atom": 0, "magnetic_order": "ferromagnetic", "kind_of_order_is_decided_in_this_method": false}, "notes_on_the_results": {"notes": ["Electrons, whose edge lies at a point near k = (0.53, 0.2, 0.05): 82 mₑ at 9° from [110], 170 at 17° from [1−10] and 750 at 10° from the normal to the ab plane, with a harmonic mean of 150. Within the layers the mass runs from 82 mₑ at 9° from [110] to 170 at 15° from [1−10], with a harmonic mean of 110. Their density-of-states mass, that of one band with both spins which would hold as many carriers as all their valleys do, is 20.3 mₑ. At the edge's own wavevector, the next band of its spin lies 3.26 eV higher. Among the states within 0.1 eV of the edge, that vertical distance falls to about 3.16 eV. The other spin's edge lies about 3.17 eV higher.", "The valence band comes within 0.02 eV of its top at a point near k = (0.53, 0.2, 0.05) too.", "Holes, whose edge lies at the zone-boundary point k = (0.5, 0, 0): 11.7 mₑ at 3° from a, 150 at 3° from the normal to the ac plane and 380 along c, with a harmonic mean of 31.7. Within the layers the mass runs from 11.7 mₑ at 3° from a to 150 at 15° from the normal to the ac plane, with a harmonic mean of 21.8, or 19.0 with the heavier counted as 50. Their band comes within 0.02 eV of that edge at a point near k = (0.53, 0.2, 0.05), where the gap counts as direct. Their density-of-states mass, that of one band with both spins which would hold as many carriers as all their valleys do, is 14.7 mₑ. At the edge's own wavevector, the next band of its spin lies 0.93 eV lower. Among the states within 0.1 eV of the edge, that vertical distance falls to about 0.84 eV. The other spin's edge lies about 0.13 eV lower.", "HSE06 puts the conduction bottom at zone-boundary point k = (0.5, 0, 0), so the electrons' masses may differ from these.", "The gap of these bands, 1.34 eV, is well under HSE06's, 3.26, so their edges may be other states than the real ones, or have other shapes.", "The remaining notes are on the crystal's structure and ground state.", "The magnetic order is undecided, since the lowest states are too close to rank with confidence."]}, "run_times": {"this_property": ["r²SCAN+rVV10 single point with band energies, 5 runs (15 atoms, 216 k-points, spin-polarised): from 18 s (bands at 2 k-points) to 62 s (bands at 320 k-points) on 16 vCPUs, summing to 3.2 min.", "BoltzTraP2, band interpolation and Boltzmann transport (15 atoms, 4 bands, 146 irreducible k-points): 4 s on 4 vCPUs (AMD EPYC).", "Together these used 52 vCPU-minutes."]}}